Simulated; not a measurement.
{"formula": "Hf4Ni2Ga5", "space_group": "P2/m", "property": "Bader charges", "method": {"name": "r²SCAN, with Bader's analysis of the density", "program": "our DFT code", "known_error": "In our tests on over 100 crystals, our DFT code's and VASP's mean charges of an element differed by 0.01 e in the median, and by about 0.3 e at most, in perchlorates, where our DFT code's match a calculation with all the electrons."}, "notes": ["Sites are numbered by element in the order of the structure's list, and are given only where an element's atoms differ by 0.05 e or more.", "A Bader charge is not an oxidation state: in a salt it's usually smaller, and in an alloy it also counts how the atoms share the space.", "Our own script averages the atoms' charges, and gives any maximum of the density on a bond between two like atoms of a non-metal or metalloid to those atoms.", "Electrons between the atoms, as in an electride, count as an atom's unless the density has a maximum there.", "The values leave out spin–orbit coupling."], "structure": {"cell": {"a": 6.757, "b": 3.218, "c": 8.519, "beta": 94.09}, "sites": [["Hf", "2m", 0.2612, 0, 0.5586], ["Hf", "2m", 0.3239, 0, 0.132], ["Ni", "2n", 0.428, 0.5, 0.3629], ["Ga", "1b", 0, 0.5, 0], ["Ga", "2n", 0.0511, 0.5, 0.3135], ["Ga", "2n", 0.3257, 0.5, 0.8457]], "relaxed_in": "r²SCAN", "starting_structure": "a guess, made by putting other elements into a structure that a learned potential had relaxed, and scaling its cell"}, "values": {"mean_charges_e": {"Hf": 1.44, "Ni": -1.25, "Ga": -0.65}, "charges_of_unlike_sites_e": {"Hf1": 1.49, "Hf2": 1.39}, "mean_basin_volumes_Å3": {"Hf": 14.6, "Ni": 15.5, "Ga": 19.1}}, "ground_state": {"method": "r²SCAN", "program": "our DFT code", "energy_above_hull_meV_per_atom": 108, "magnetic_order": "none"}, "run_times": {"this_property": ["Our DFT code, r²SCAN single point with Bader charges (11 atoms, 480 k-points): 39 s on 16 vCPUs (Intel Xeon)."]}}